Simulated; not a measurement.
{"reaction": "MoCl4 + (CH3)3CNH2 → Mo((CH3)3CNH)Cl3 + HCl", "what": "Protolysis in the gas: the (CH3)3CNH of (CH3)3CNH2 takes the place of Cl on Mo, and that leaves with its H.", "about": "One reaction of two uncharged molecules in the gas. The first is a precursor for atomic layer or chemical vapour deposition, a fragment of one or the product of its earlier exchanges, and the other a co-reactant, etchant, by-product or radical that it may meet. Such reactions run where doses overlap, and are only analogues of those on a surface. The reaction was listed by rule, so the same pair may react faster in another way, and its molecules may never have been made. Each is taken as a monomer, though some, such as BH3 and many of Al's, dimerise. Formulas show which atoms are joined, and no multiple bonds.", "method": {"program": "PySCF 2.15.1, in Gaussian basis sets with density fitting. Elements beyond Kr have scalar-relativistic core potentials, and lighter ones no relativity.", "search": "The learned potential OrbMol-v2 searched each molecule's shapes, conformers and spins. It sought the path from random guesses with the bonds half made, and by drawing the free molecules together, and followed each saddle down on both sides. Isomers of one complex are taken to interconvert freely.", "structures": "The lowest few forms of each molecule and the lowest path's saddles were relaxed in ωB97X-D3(BJ), in def2-TZVP with def2-SVP on C and H. So were that path's intermediates, and the reactants' complex and the deepest one where the potential binds them by over 34 kJ/mol, in one whole spin. That functional also gave the harmonic vibrations (by finite differences), the dipoles, the Mayer bond orders and the Hirshfeld charges, whose free atoms are spherical, spin-restricted Hartree–Fock ones.", "energies": "Single points on those structures in def2-TZVPD, with no counterpoise correction. ωB97M-V is the main method, and each molecule has the spin that is lowest in it. Open shells are unrestricted, and so is a singlet saddle, pair's complex or molecule with a partly filled d shell, where ωB97X-D3(BJ) finds that lower. Those states were tested for stability only in that functional, from which the others start. The d⁰ molecules of Cr, Ru and Os were tested too, unless a doubt says otherwise, but are taken as open shells only where all four functionals prefer that by 8 kJ/mol or more, since exact exchange favours it. Other singlet molecules are restricted and untested. r²SCAN has no exact exchange, and usually puts barriers too low. Spin–orbit coupling is left out, but for the levels of free O, OH and halogen atoms, which are from separate first-order PBE0 runs in our DFT code.", "thermal_terms": "Ideal gases at 1 bar, of rigid rotors with unscaled harmonic vibrations, each in one conformer. The entropy of modes under about 100 cm⁻¹ is damped by Grimme's formula. All the methods share these terms.", "rates": "Transition-state theory from the free reactants over each saddle, with Eckart's tunnelling. That is in series with their meeting, as hard spheres 5 Å across, and with the products' parting, by detailed balance with such a meeting (or for a single product, with its falling apart at kT/h). They're forward rates, in the limit of high pressure, with any complex in a steady state. An error of 10 kJ/mol changes one eightfold at 300 °C. The shared entropies' error can be tenfold too, and isn't in the spread."}, "known_errors": ["Against measurements on small molecules, ωB97M-V missed three of our five marks. Its reaction enthalpies are off by 7 kJ/mol on average (8%) in 27 cases with no transition metal, which passed, and by 20 (24%) in 14 with one, which missed. Its 16 rates of abstraction are off threefold on average, which passed. Its 12 other rates are off twentyfold, and their changes between like cases by 106%, which missed. The worst are its only two of transition metals: Ti(NMe2)4 with NH3 is ten million times too slow, for no known reason, and Fe(CO)4 with H2, which changes spin, 20,000 times too fast. Its 20 activation energies are off by 7 kJ/mol (42%), which missed. In that order CCSD(T), which lacks that Ti case, is off by 6%, 16%, elevenfold, eightfold and 21%. Four more cases have no calculated rate. Nearly all the rates are of silanes and germanes, and none is of Mo, W, Ru, Rh or Ir, nor of an exchange between centres, a silylation, an addition to an oxo or a transfer of O.", "In 47 random cases with a rate, most of them small, a separate search from other random starts gave one over ten times higher in 1 (2%), by 300,000 times, and over ten times lower in 2.", "DFT refines only the potential's lowest saddle for a stage, unless that fails. "], "molecules": {"MoCl4": {"spin": "triplet", "other_spins_over_it_kJ_mol": {"singlet, as one determinant that mixes spins (⟨S²⟩ is 1.00 in ωB97M-V), so the pure spin's gap can be twice this": {"ωB97M-V": 33.9, "PW6B95-D3(BJ)": 32.3, "PBE0-D3(BJ)": 35.2, "r²SCAN-D4": 42.2}}, "reacting_bonds": ["Mo–Cl 2.22 Å, order 1.12"], "charges_e": ["Mo +0.61"], "dipole_D": 0.01, "symmetry_number": 12}, "(CH3)3CNH2": {"spin": "singlet", "reacting_bonds": ["H–N 1.02 Å, order 0.99"], "dipole_D": 1.29, "symmetry_number": 1}, "Mo((CH3)3CNH)Cl3": {"spin": "triplet", "other_spins_over_it_kJ_mol": {"singlet, as one determinant that mixes spins (⟨S²⟩ is 0.91 in ωB97M-V), so the pure spin's gap can be twice this": {"ωB97M-V": 29.8, "PW6B95-D3(BJ)": 26.6, "PBE0-D3(BJ)": 29.7, "r²SCAN-D4": 35.5}}, "reacting_bonds": ["Mo–N 1.86 Å, order 1.25"], "charges_e": ["Mo +0.61"], "dipole_D": 5.64, "symmetry_number": 1}, "HCl": {"spin": "singlet", "reacting_bonds": ["H–Cl 1.28 Å, order 0.99"], "dipole_D": 1.26, "symmetry_number": 1}}, "reaction_enthalpy_at_298_K_kJ_mol": {"ωB97M-V": 4.9, "PW6B95-D3(BJ)": 11.1, "PBE0-D3(BJ)": 8.0, "r²SCAN-D4": 13.2, "range": "8.3 kJ/mol, 89% of their mean size", "signs": "agree"}, "of_which_zero_point_kJ_mol": -12.6, "reaction_entropy_at_298_K_J_mol_K": -15.2, "ωB97M-V_reaction_free_energy_at_1_bar_kJ_mol": {"100 °C": 11.1, "200 °C": 13.1, "300 °C": 15.1, "400 °C": 16.9}, "paths": [{"whole_spin": "triplet", "tries": 224, "path": "The lowest found. A lower one may exist.", "stages": [{"imaginary_mode_cm-1": "311i", "enthalpy_over_the_free_reactants_at_298_K_kJ_mol": {"ωB97M-V": 29.3, "PW6B95-D3(BJ)": 32.3, "PBE0-D3(BJ)": 23.7, "r²SCAN-D4": 27.3, "range": "8.6 kJ/mol, 31% of their mean size", "signs": "agree"}, "of_which_zero_point_kJ_mol": -9.9, "entropy_at_298_K_J_mol_K": -167.6, "parting": ["Mo–Cl 2.80 Å, order 0.39", "H–N 1.66 Å, order 0.12"], "forming": ["Mo–N 1.96 Å, order 0.93", "H–Cl 1.36 Å, order 0.78"], "charge_on_the_first_reactants_atoms_e": -0.09, "spin_on_them": 1.9, "structure_Å": "Mo 0.00 0.00 0.00; Cl -1.53 1.43 0.79; Cl 1.81 0.70 -1.15; Cl -1.24 0.32 -2.49; Cl 0.96 -0.44 2.00; C -1.04 -3.92 -1.42; H -0.85 -3.52 -2.43; H -0.67 -4.95 -1.38; H -2.13 -3.94 -1.25; C -0.34 -3.05 -0.36; C -0.60 -3.62 1.04; H -0.12 -2.99 1.81; H -0.20 -4.64 1.12; H -1.68 -3.66 1.25; C 1.16 -2.97 -0.66; H 1.34 -2.52 -1.64; H 1.60 -3.98 -0.66; H 1.69 -2.39 0.11; N -0.90 -1.68 -0.47; H -1.90 -1.67 -0.26; H -1.15 -0.91 -1.92"}], "lowest_complexes_found": [{"what": "the reactants' complex", "enthalpy_over_the_free_reactants_at_298_K_kJ_mol": {"ωB97M-V": -110.8, "PW6B95-D3(BJ)": -104.3, "PBE0-D3(BJ)": -109.0, "r²SCAN-D4": -101.1, "range": "9.7 kJ/mol, 9% of their mean size", "signs": "agree"}, "entropy_at_298_K_J_mol_K": -168.9, "parting": ["Mo–Cl 2.26 Å, order 1.05", "H–N 1.02 Å, order 0.95"], "forming": ["Mo–N 2.30 Å, order 0.40", "H–Cl 2.61 Å, order 0.00"], "charge_on_the_first_reactants_atoms_e": -0.2, "spin_on_them": 1.96}]}], "rates": {"°C": [100, 200, 300, 400], "log10_rate_constant_cm3_per_molecule_and_s": {"ωB97M-V": [-19.3, -18.3, -17.7, -17.1], "PW6B95-D3(BJ)": [-19.7, -18.7, -17.9, -17.4], "PBE0-D3(BJ)": [-18.5, -17.7, -17.1, -16.7], "r²SCAN-D4": [-19.0, -18.1, -17.5, -17.0], "range": [1.2, 1.0, 0.8, 0.7]}, "ωB97M-V_log10_chance_per_collision": [-9.8, -8.9, -8.2, -7.7], "ωB97M-V_limited_at_300_°C_by": "a saddle", "ωB97M-V_tunnelling_factor_at_the_highest_saddle": [1.1, 1.0, 1.0, 1.0]}, "run_times": ["search over shapes, conformers and spins, with the learned potential OrbMol-v2, 4 runs (2 to 19 atoms): 10 to 92 s each on 4 vCPUs (AMD EPYC).", "ωB97X-D3(BJ) relaxations and vibrations, and single points in four functionals, in PySCF (5 atoms): 1,090 s on 16 vCPUs (AMD EPYC).", "ωB97X-D3(BJ) relaxations and vibrations, and single points in four functionals, in PySCF, 2 runs (2 to 16 atoms): 8 to 340 s each on 4 vCPUs (AMD EPYC).", "ωB97X-D3(BJ) relaxations and vibrations, and single points in four functionals, in PySCF (19 atoms): 4,573 s on 8 vCPUs (AMD EPYC).", "search for a reaction's path, with the learned potential OrbMol-v2, 2 runs (21 atoms): 873 to 1,630 s each on 16 vCPUs (AMD EPYC).", "ωB97X-D3(BJ) saddle search and vibrations, and single points in four functionals, in PySCF (21 atoms): 3,936 s on 16 vCPUs (AMD EPYC).", "ωB97X-D3(BJ) relaxation of a complex, its vibrations, and single points in four functionals, in PySCF (21 atoms): 3,121 s on 16 vCPUs (AMD EPYC)."]}